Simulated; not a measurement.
{"material": "P6/mmm TaB₂(10-11) on I4/mmm Ba₃In₂O₆(001)", "family": "metals on semiconductors and insulators", "design": {"substrate": "Ba3In2O6", "film": "TaB2", "fit": 1}, "method": "One abrupt interface between two stoichiometric slabs in vacuum, at 0 K, with the film strained to the substrate. Indices are on the axes of each space group's standard setting. Each crystal was relaxed beforehand in r²SCAN+rVV10 in VASP. The learned potential PET-MAD ranked its faces and endings, and with D3 chose the arrangement, and but for magnetic metals and some other magnets set the film's thinning and inner displacements and each slab's far face, which DFT holds as they are. r²SCAN+rVV10 in our DFT code (PAW, 480 eV, dipole correction) relaxed up to 6 Å on each side of the interface, and the same atoms of each slab alone, for up to three pairs of endings. The values are those of the pair with the highest work of separation less the cost of its two cuts, which is the potential's less what the bare slabs gain in DFT. Band edges are those of the unstrained bulk crystals in HSE06, plus any spin–orbit shift from r²SCAN in VASP, lined up by the atoms' potentials in each slab's middle, and followed to the interface along any field there.", "check_against_measurements": {"summary": "The barriers were compared with published measurements on 249 pairs, whatever face was measured and with a pair's two barriers related by its measured gap, and were 0.45 eV off for electrons and 0.53 for holes (root mean square), with the largest misses on wide gaps. Their differences between two substrates under one metal beat predicting none, though for electrons only narrowly without the gaps of over 5 eV, but those between two metals on one substrate didn't: they were 0.44 eV off against 0.38, though 70% of those measured at 0.2 eV or more had the right sign. The works were compared with those of 62 pairs, mostly from liquid drops on ceramics or glass and then raised by 28% (the median by which the solid metals' calculated surface energies exceed their liquids' measured surface tensions), and were 0.76 J/m² too high on average, most of all on nitrides, SiC and diamond, and their differences were worse than predicting none (1.04 against 0.54 J/m²). The dipole is unchecked. Where two metals' barriers were calculated to differ by 0.65 eV or more, the measured difference was typically a third of that, so a ranking of metals is the calculation's, and may not hold in real contacts. The 25 electron barriers that were calculated at 0.6 eV or less, with 1.5 eV or more for holes, were 0.5 eV too low on average. About a fifth of the library was added after this comparison: most of its magnets, ordered alloys and semimetals, every crystal of over 24 atoms, and those with Pr, Nd or a noble gas. Eleven electron barriers with those metals, seven of them Cr's, were then 0.77 eV off, or 0.43 without Cr on BN, which was 2.2 eV too low. Three more were stopped unfinished.", "properties": {"electron barrier": {"bar": "missed, with an error in a change of substrate of 0.63 eV, against a bar of 0.40 and 1.31 for predicting no change", "least_change_taken_as_resolved": "0.65 eV"}, "hole barrier": {"bar": "missed, with an error in a change of substrate of 0.80 eV, against a bar of 0.40 and 1.71 for predicting no change", "least_change_taken_as_resolved": "0.8 eV"}}, "failed": {"a barrier's change between two metals on one substrate": "an error of 0.44 eV, against a bar of 0.40 and 0.38 for predicting no change", "work of separation": "an error in a change of 1.04 J/m², against a bar of 0.45 and 0.54 for predicting no change"}}, "known_limit": "Against measurements of liquid metals on crystals with a gap, this method's works of separation did worse than predicting no change. They are those of ideal, clean faces, and can be many times the measured ones, above all on diamond, SiC and nitrides. Our DFT code often warns that a k-mesh, which is shifted off Γ, lacks the crystal's symmetry. For 107 bulk crystals with that warning, the HSE06 gaps were within 0.1 eV of VASP's. Its effect on the slabs is untested.", "warnings": ["Nothing tests how far the two crystals would react in time, or whether this interface could be grown. Other faces, endings or oxygen contents can give very different values."], "caution": "Some of these results are doubtful; see the notes after them.", "substrate": {"formula": "Ba3In2O6", "space_group": "I4/mmm", "lattice_lengths_A": [4.193, 4.193, 21.545], "face": "(001)", "cells_in_the_ending": 1, "outer_planes_before_relaxing": "O, Ba at 0.3 Å, In at 2.1 Å, O₂ at 2.5 Å", "on_the_relaxed_bare_face": "each element's outermost atom lies at a depth of 0.0 Å for O, 0.3 Å for Ba and 2.0 Å for In", "hse06_gap_eV": 2.12, "r2scan_rvv10_gap_without_spin_orbit_coupling_eV": 1.33, "spin_orbit_coupling_included": true, "bare_ionisation_energy_eV": 5.02, "bare_electron_affinity_eV": 2.91}, "film": {"formula": "TaB2", "space_group": "P6/mmm", "lattice_lengths_A": [3.082, 3.082, 3.31], "face": "(10-11)", "cells_in_the_ending": 1, "outer_planes_before_relaxing": "B, Ta at 0.3 Å, B at 0.7 Å, B at 2.1 Å", "on_the_relaxed_bare_face": "each element's outermost atom lies at a depth of 0.0 Å for B and 0.4 Å for Ta", "note": "The lattice lengths are the unstrained crystal's, and the bare levels the strained film's.", "bare_work_function_eV": 4.5}, "fit": "4 cells of TaB₂(10-11) on 3 of Ba₃In₂O₆(001), with [1-210] along [1-10], in 52.7 Å² and 171 atoms; the film is strained by +4.6% and −3.8% in the plane and +0.4% along its normal", "values": {"electron_barrier_eV": -0.4, "hole_barrier_eV": 2.51, "work_of_separation_J_per_m2": 1.11, "shortest_distance_across_A": 1.47, "interface_dipole_eV": 1.99}, "standard_errors": {"electron_barrier_eV": 0.4, "hole_barrier_eV": 0.4, "interface_dipole_eV": 0.4}, "definitions": {"electron_barrier_eV": "The substrate's conduction edge less the Fermi level.", "hole_barrier_eV": "The Fermi level less the substrate's valence edge.", "work_of_separation_J_per_m2": "The energy to part the interface into two relaxed slabs, with the film still strained.", "shortest_distance_across_A": "The shortest distance between an atom of the substrate and one of the film.", "interface_dipole_eV": "How far joining raises the film's levels against the substrate's, from where a common vacuum level puts them.", "standard_errors": "Rough allowances for tied endings, a field in a slab, charge in r²SCAN's bands or a semimetal's gap on the k-mesh. They aren't statistical, and leave out the method's own error."}, "search": ["the learned potential PET-MAD, with D3's dispersion, relaxed 32 placings, and has a work of separation of 1.27 J/m² for this one", "Ba₃In₂O₆ ends, before relaxing and in one cell of its face, in O, Ba at 0.3 Å, In at 2.1 Å, O₂ at 2.5 Å", "TaB₂ ends, before relaxing and in one cell of its face, in B, Ta at 0.3 Å, B at 0.7 Å, B at 2.1 Å"], "other_endings": [], "bonding": "shortest distance across 1.47 Å (B–O, the film's atom first); contacts within 1.17 times their covalent radii and 0.7 Å of both atoms' shortest: B–O 1.9 per nm² at 1.47 Å, Ta–O 3.8 per nm² at 2.03–2.21 Å, B–Ba 9.5 per nm² at 2.75–3.25 Å, Ta–Ba 3.8 per nm² at 3.14–3.34 Å", "structure": {"cell_A": [[4.193, 4.193, 0.0], [-8.385, 4.193, 0.0], [0.0, 0.0, 57.6]], "symbols": "O Ba In O O Ba O O In Ba O O Ba In O O Ba O O In Ba O O Ba In O O Ba O O In Ba O O Ba In O O Ba O O In Ba O O Ba In O O Ba O O In Ba O O Ba In O O Ba O O In Ba O O Ba In O O Ba O O In Ba O O Ba In O O Ba O O In Ba O O Ba In O O Ba O O In Ba O B Ta B B Ta B B Ta B B Ta B B Ta B B Ta B B Ta B B Ta B B Ta B B Ta B B Ta B B Ta B B Ta B B Ta B B Ta B B Ta B B Ta B B Ta B B Ta B B Ta B B Ta B B Ta B B Ta B B Ta B", "substrate_atoms": 99, "positions_from_the_learned_potential_A": [[-2.1, 6.29, 7.24], [-4.19, 4.19, 7.56], [-2.1, 6.29, 9.3], [-2.1, 4.19, 9.7], [-4.19, 6.29, 9.69], [-4.19, 4.19, 11.51], [-2.1, 4.19, 13.32], [-4.19, 6.29, 13.32], [-2.1, 6.29, 13.71], [-4.19, 4.19, 15.46], [-2.1, 6.29, 15.8], [-4.19, 4.19, 18.0], [-2.1, 6.29, 18.34], [-4.19, 4.19, 20.09], [-4.19, 6.29, 20.48], [-2.1, 4.19, 20.48], [-2.1, 6.29, 22.29], [-4.19, 6.29, 24.09], [-2.1, 4.19, 24.09], [-4.19, 4.19, 24.49], [-2.1, 6.29, 26.23], [-4.19, 4.19, 26.57], [-2.1, 6.29, 28.78], [-4.19, 4.19, 29.11], [-2.1, 6.29, 30.86], [-2.1, 4.19, 31.25], [-4.19, 6.29, 31.25], [-4.18, 4.19, 32.96], [-2.08, 4.17, 35.03], [-4.15, 6.33, 34.84], [-2.06, 6.29, 35.17], [-4.23, 4.23, 36.79], [-2.05, 6.54, 37.35], [2.09, 2.1, 7.24], [-4.19, 8.38, 7.56], [2.1, 2.1, 9.3], [-6.29, 4.19, 9.7], [-0.0, 2.1, 9.69], [-4.19, 8.38, 11.51], [-6.29, 4.19, 13.32], [0.0, 2.1, 13.32], [2.1, 2.1, 13.71], [0.0, 0.0, 15.46], [2.1, 2.1, 15.8], [0.0, 0.0, 18.0], [2.1, 2.1, 18.34], [4.19, 4.19, 20.09], [0.0, 2.1, 20.48], [-6.29, 4.19, 20.48], [2.1, 2.1, 22.29], [0.0, 2.1, 24.09], [-6.29, 4.19, 24.09], [0.0, 0.0, 24.49], [2.1, 2.1, 26.23], [4.19, 4.19, 26.57], [2.1, 2.1, 28.78], [0.0, 0.0, 29.11], [-6.29, 6.29, 30.86], [-6.29, 4.19, 31.25], [0.0, 2.1, 31.25], [-0.0, 0.01, 32.97], [-6.29, 4.22, 34.87], [-0.03, 2.06, 35.13], [-6.26, 6.29, 35.25], [-4.12, 8.33, 36.8], [-5.79, 6.27, 37.4], [-2.1, 2.1, 7.24], [0.0, 4.19, 7.56], [-2.1, 2.1, 9.3], [2.1, 4.19, 9.7], [-0.0, 6.29, 9.69], [-0.0, 4.19, 11.51], [2.1, 4.19, 13.32], [-4.19, 2.1, 13.32], [-2.1, 2.1, 13.71], [0.0, 4.19, 15.46], [-2.1, 2.1, 15.8], [0.0, 4.19, 18.0], [-2.1, 2.1, 18.34], [-0.0, 4.19, 20.09], [-4.19, 2.1, 20.48], [2.1, 4.19, 20.48], [-2.1, 2.1, 22.29], [-4.19, 2.1, 24.09], [2.1, 4.19, 24.09], [0.0, 4.19, 24.49], [-2.1, 2.1, 26.23], [-0.0, 4.19, 26.57], [-2.1, 2.1, 28.78], [0.0, 4.19, 29.11], [-2.1, 2.1, 30.86], [2.1, 4.19, 31.25], [-4.19, 2.1, 31.25], [-0.01, 4.18, 32.98], [2.09, 4.19, 35.05], [-0.01, 6.27, 34.74], [-2.18, 2.09, 35.4], [0.01, 4.15, 36.89], [-2.98, 2.08, 37.48], [0.01, 2.7, 50.36], [-0.23, 5.04, 49.97], [1.54, 3.27, 49.95], [2.33, 2.47, 48.33], [-0.05, 2.76, 47.98], [-6.67, 5.19, 47.64], [0.44, 4.37, 46.25], [2.22, 2.59, 45.91], [-0.21, 2.92, 45.56], [0.61, 2.1, 44.17], [0.29, 4.52, 43.82], [2.06, 2.74, 43.47], [-1.31, 4.04, 42.1], [0.44, 2.28, 41.75], [0.15, 4.69, 41.38], [0.93, 3.88, 39.84], [-1.48, 4.2, 39.84], [0.31, 2.37, 39.41], [2.11, 4.8, 50.36], [-2.32, 2.94, 49.97], [-0.56, 1.17, 49.95], [0.24, 0.38, 48.33], [2.05, 4.86, 47.98], [-4.58, 7.29, 47.64], [-1.66, 2.27, 46.25], [0.12, 0.49, 45.91], [1.89, 5.02, 45.56], [2.71, 4.2, 44.17], [-1.82, 2.44, 43.83], [-0.03, 0.65, 43.47], [-3.42, 1.94, 42.07], [2.55, 4.34, 41.77], [-1.96, 2.56, 41.41], [-1.16, 1.78, 39.9], [-3.5, 2.11, 39.58], [2.47, 4.45, 39.45], [-4.18, 4.8, 50.36], [-4.42, 7.13, 49.97], [-2.65, 5.37, 49.95], [-1.86, 4.57, 48.33], [-4.24, 4.86, 47.98], [-2.48, 3.09, 47.64], [-3.75, 6.47, 46.25], [-1.97, 4.69, 45.91], [-4.4, 5.02, 45.56], [-3.58, 4.2, 44.17], [-3.92, 6.63, 43.81], [-2.13, 4.85, 43.47], [-5.52, 6.12, 42.03], [-3.72, 4.34, 41.78], [-4.05, 6.73, 41.35], [-3.24, 5.98, 39.83], [-5.73, 6.3, 39.44], [-3.83, 4.45, 39.48], [-2.09, 6.89, 50.36], [-6.51, 5.04, 49.97], [-4.75, 3.27, 49.95], [-3.95, 2.47, 48.33], [-2.15, 6.95, 47.98], [-0.38, 5.19, 47.64], [-5.85, 4.37, 46.25], [-4.07, 2.59, 45.91], [-2.31, 7.11, 45.56], [-1.48, 6.29, 44.17], [-6.0, 4.53, 43.81], [-4.23, 2.74, 43.48], [-7.6, 4.03, 42.09], [-1.64, 6.47, 41.73], [-6.12, 4.65, 41.34], [-5.37, 3.83, 39.74], [-7.79, 4.2, 39.84], [-1.89, 6.59, 38.84]], "relaxed_positions_A": [[-2.1, 6.29, 7.24], [-4.19, 4.19, 7.56], [-2.1, 6.29, 9.3], [-2.1, 4.19, 9.7], [-4.19, 6.29, 9.69], [-4.19, 4.19, 11.51], [-2.1, 4.19, 13.32], [-4.19, 6.29, 13.32], [-2.1, 6.29, 13.71], [-4.19, 4.19, 15.46], [-2.1, 6.29, 15.8], [-4.19, 4.19, 18.0], [-2.1, 6.29, 18.34], [-4.19, 4.19, 20.09], [-4.19, 6.29, 20.48], [-2.1, 4.19, 20.48], [-2.1, 6.29, 22.29], [-4.19, 6.29, 24.09], [-2.1, 4.19, 24.09], [-4.19, 4.19, 24.49], [-2.1, 6.29, 26.23], [-4.19, 4.19, 26.57], [-2.1, 6.29, 28.78], [-4.19, 4.19, 29.11], [-2.1, 6.29, 30.86], [-2.1, 4.19, 31.25], [-4.19, 6.29, 31.25], [-4.18, 4.2, 32.97], [-2.07, 4.18, 35.02], [-4.14, 6.32, 34.82], [-2.04, 6.29, 35.14], [-4.22, 4.24, 36.76], [-2.02, 6.49, 37.36], [2.09, 2.1, 7.24], [-4.19, 8.38, 7.56], [2.1, 2.1, 9.3], [-6.29, 4.19, 9.7], [-0.0, 2.1, 9.69], [-4.19, 8.38, 11.51], [-6.29, 4.19, 13.32], [0.0, 2.1, 13.32], [2.1, 2.1, 13.71], [0.0, 0.0, 15.46], [2.1, 2.1, 15.8], [0.0, 0.0, 18.0], [2.1, 2.1, 18.34], [4.19, 4.19, 20.09], [0.0, 2.1, 20.48], [-6.29, 4.19, 20.48], [2.1, 2.1, 22.29], [0.0, 2.1, 24.09], [-6.29, 4.19, 24.09], [0.0, 0.0, 24.49], [2.1, 2.1, 26.23], [4.19, 4.19, 26.57], [2.1, 2.1, 28.78], [0.0, 0.0, 29.11], [-6.29, 6.29, 30.86], [-6.29, 4.19, 31.25], [0.0, 2.1, 31.25], [-0.0, 0.01, 32.99], [-6.28, 4.21, 34.88], [-0.03, 2.06, 35.13], [-6.25, 6.29, 35.2], [-4.12, 8.32, 36.76], [-5.78, 6.28, 37.42], [-2.1, 2.1, 7.24], [0.0, 4.19, 7.56], [-2.1, 2.1, 9.3], [2.1, 4.19, 9.7], [-0.0, 6.29, 9.69], [-0.0, 4.19, 11.51], [2.1, 4.19, 13.32], [-4.19, 2.1, 13.32], [-2.1, 2.1, 13.71], [0.0, 4.19, 15.46], [-2.1, 2.1, 15.8], [0.0, 4.19, 18.0], [-2.1, 2.1, 18.34], [0.0, 4.19, 20.09], [-4.19, 2.1, 20.48], [2.1, 4.19, 20.48], [-2.1, 2.1, 22.29], [-4.19, 2.1, 24.09], [2.1, 4.19, 24.09], [0.0, 4.19, 24.49], [-2.1, 2.1, 26.23], [0.0, 4.19, 26.57], [-2.1, 2.1, 28.78], [0.0, 4.19, 29.11], [-2.1, 2.1, 30.86], [2.1, 4.19, 31.25], [-4.19, 2.1, 31.25], [0.0, 4.18, 33.0], [2.1, 4.2, 35.04], [0.0, 6.28, 34.7], [-2.18, 2.1, 35.38], [0.02, 4.15, 36.87], [-2.96, 2.1, 37.47], [-0.01, 2.72, 50.38], [-0.25, 5.05, 49.98], [1.52, 3.29, 49.96], [2.31, 2.49, 48.34], [-0.07, 2.78, 47.99], [-6.69, 5.21, 47.65], [0.42, 4.39, 46.27], [2.2, 2.61, 45.92], [-0.23, 2.94, 45.57], [0.59, 2.12, 44.18], [0.26, 4.54, 43.86], [2.04, 2.75, 43.5], [-1.32, 4.03, 42.12], [0.45, 2.27, 41.77], [0.14, 4.68, 41.41], [0.94, 3.86, 39.81], [-1.48, 4.19, 39.85], [0.31, 2.35, 39.4], [2.09, 4.81, 50.38], [-2.34, 2.96, 49.98], [-0.58, 1.19, 49.96], [0.22, 0.39, 48.34], [2.02, 4.88, 47.99], [-4.6, 7.3, 47.65], [-1.68, 2.29, 46.27], [0.1, 0.51, 45.92], [1.86, 5.03, 45.57], [2.69, 4.21, 44.18], [-1.83, 2.44, 43.84], [-0.05, 0.66, 43.49], [-3.44, 1.94, 42.09], [2.53, 4.33, 41.79], [-1.97, 2.56, 41.43], [-1.16, 1.77, 39.91], [-3.49, 2.07, 39.62], [2.46, 4.45, 39.44], [-4.2, 4.81, 50.38], [-4.44, 7.15, 49.98], [-2.68, 5.38, 49.96], [-1.88, 4.59, 48.34], [-4.26, 4.88, 47.99], [-2.5, 3.11, 47.65], [-3.78, 6.48, 46.27], [-1.99, 4.7, 45.92], [-4.42, 5.03, 45.57], [-3.6, 4.21, 44.18], [-3.94, 6.64, 43.83], [-2.15, 4.86, 43.49], [-5.53, 6.12, 42.05], [-3.77, 4.35, 41.78], [-4.06, 6.74, 41.38], [-3.24, 5.97, 39.83], [-5.74, 6.3, 39.45], [-3.82, 4.44, 39.48], [-2.11, 6.91, 50.38], [-6.54, 5.05, 49.98], [-4.77, 3.29, 49.96], [-3.98, 2.49, 48.34], [-2.17, 6.97, 47.99], [-0.4, 5.21, 47.65], [-5.87, 4.39, 46.27], [-4.09, 2.61, 45.92], [-2.33, 7.13, 45.57], [-1.51, 6.31, 44.18], [-6.03, 4.55, 43.84], [-4.25, 2.76, 43.5], [-7.61, 4.02, 42.11], [-1.65, 6.46, 41.76], [-6.12, 4.65, 41.36], [-5.37, 3.82, 39.71], [-7.79, 4.19, 39.86], [-1.89, 6.58, 38.82]], "largest_force_eV_per_A": 0.062}, "notes_on_the_results": {"warnings": ["The Fermi level has reached r²SCAN's own conduction band, whose carriers hold it back, so the barriers are less sure. The edges are read just behind the relaxed atoms.", "A negative barrier's size isn't reliable, since the edges were corrected after the charge had settled, and the k-mesh misses the band's extremum. It means that there is little or no barrier, and that the other is about the gap."]}, "run_times": ["structure search with the learned potential PET-MAD and D3 (171 atoms): 298 s on 16 vCPUs (AMD EPYC).", "r²SCAN+rVV10 potentials and edges of a bulk crystal in our DFT code (11 atoms): 12 s on 16 vCPUs (AMD EPYC).", "HSE06 band edges of a bulk crystal in our DFT code (11 atoms): 8 s on 16 vCPUs (AMD EPYC).", "r²SCAN+rVV10 relaxation of a slab in our DFT code, 3 runs (72 to 171 atoms): 110 to 546 s each on 16 vCPUs (AMD EPYC).", "r²SCAN+rVV10 single point of a slab in our DFT code (171 atoms): 276 s on 60 vCPUs (Intel Xeon).", "r²SCAN+rVV10 single point of a slab in our DFT code, 2 runs (72 to 99 atoms): 35 to 142 s each on 16 vCPUs (AMD EPYC)."]}